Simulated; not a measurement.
{"material": "R-3m Ca₂AsI(10-14) on P-4m2 HgCdTe₂(100) [zincblende (110)]", "family": "junctions of semiconductors and insulators", "design": {"substrate": "HgCdTe2", "film": "Ca2AsI", "fit": 1}, "method": "One abrupt interface between two stoichiometric slabs in vacuum, at 0 K, with the film strained to the substrate. Indices are on the axes of each space group's standard setting. Each crystal was relaxed beforehand in r²SCAN+rVV10 in VASP. The learned potential PET-MAD ranked its faces and endings, and with D3 chose the arrangement, and but for magnetic metals and some other magnets set the film's thinning and inner displacements and each slab's far face, which DFT holds as they are. r²SCAN+rVV10 in our DFT code (PAW, 480 eV, dipole correction) relaxed up to 6 Å on each side of the interface, and the same atoms of each slab alone, for up to three pairs of endings. The values are those of the pair with the highest work of separation less the cost of its two cuts, which is the potential's less what the bare slabs gain in DFT. Band edges are those of the unstrained bulk crystals in HSE06, plus any spin–orbit shift from r²SCAN in VASP, lined up by the atoms' potentials in each slab's middle, and followed to the interface along any field there.", "check_against_measurements": {"summary": "The valence offsets were compared with published measurements on 103 pairs, whatever face was measured, and the conduction offsets on 40, many of them derived from measured gaps. They were 0.91 and 0.93 eV off (root mean square). Half of the valence offsets were within 0.38 eV, but 19 missed by over 1 eV, and the worst by 3.9 eV. Sorted afterwards, those with a face that is said to be made neutral by a partly filled plane, or with a warning of a field, did no better than predicting no change, and those with a gap of over 6 eV were about 1.2 eV off. The work and the dipole are unchecked. About a fifth of the library was added after this comparison: most of its magnets, ordered alloys and semimetals, every crystal of over 24 atoms, and those with Pr, Nd or a noble gas.", "properties": {"valence offset": {"bar": "missed, with a mean error in a change of 0.92 eV, against a bar of 0.35 and 1.76 for predicting no change", "least_change_taken_as_resolved": "0.95 eV"}, "conduction offset": {"bar": "missed, with a mean error in a change of 0.70 eV, against a bar of 0.35 and 1.42 for predicting no change", "least_change_taken_as_resolved": "0.95 eV"}}}, "known_limit": "Our DFT code often warns that a k-mesh, which is shifted off Γ, lacks the crystal's symmetry. For 107 bulk crystals with that warning, the HSE06 gaps were within 0.1 eV of VASP's. Its effect on the slabs is untested.", "warnings": ["Spin–orbit coupling may close or invert HgCdTe₂'s gap, which these edges don't allow for, so they may be out by a few tenths of an eV.", "Under this face, HgCdTe₂'s ordered cell has planes with unlike shares of Hg and Cd, where a random alloy's are alike. So its bare levels and the values belong to this ordering and ending, and needn't be the alloy's.", "HgCdTe₂ is a small ordered cell, which stands for a crystal whose mixed atoms are usually disordered. Its gap and band edges may differ from a random one's by a few tenths of an eV.", "Nothing tests how far the two crystals would react in time, or whether this interface could be grown. Other faces, endings or oxygen contents can give very different values."], "substrate": {"formula": "HgCdTe2", "space_group": "P-4m2", "lattice_lengths_A": [4.609, 4.609, 6.555], "face": "(100)", "cells_in_the_ending": 1, "outer_planes_before_relaxing": "CdTe, HgTe at 2.3 Å", "on_the_relaxed_bare_face": "each element's outermost atom lies at a depth of 0.0 Å for Te, 0.8 Å for Cd and 2.4 Å for Hg", "hse06_gap_eV": 0.43, "r2scan_rvv10_gap_without_spin_orbit_coupling_eV": 0.29, "spin_orbit_coupling_included": true, "bare_ionisation_energy_eV": 5.11, "bare_electron_affinity_eV": 4.68}, "film": {"formula": "Ca2AsI", "space_group": "R-3m", "lattice_lengths_A": [4.372, 4.372, 22.211], "face": "(10-14)", "cells_in_the_ending": 1, "outer_planes_before_relaxing": "CaAsI, Ca at 0.5 Å", "on_the_relaxed_bare_face": "each element's outermost atom lies at a depth of 0.0 Å for I, 0.0 Å for Ca and 0.1 Å for As", "note": "The lattice lengths are the unstrained crystal's, and the bare levels the strained film's.", "hse06_gap_eV": 2.1, "r2scan_rvv10_gap_without_spin_orbit_coupling_eV": 1.8, "spin_orbit_coupling_included": true, "bare_ionisation_energy_eV": 4.32, "bare_electron_affinity_eV": 2.22}, "fit": "3 cells of Ca₂AsI(10-14) on 4 of HgCdTe₂(100), with [20-2-1] along [010], in 120.8 Å² and 152 atoms; the film is strained by +2.9% and +0.0% in the plane and −0.5% along its normal", "values": {"valence_offset_eV": 0.02, "conduction_offset_eV": 1.69, "work_of_separation_J_per_m2": 0.55, "shortest_distance_across_A": 2.66, "interface_dipole_eV": -0.77, "alignment": "between types I and II, as the two valence edges are nearly level"}, "standard_errors": {}, "definitions": {"valence_offset_eV": "The film's valence edge less the substrate's.", "conduction_offset_eV": "The film's conduction edge less the substrate's.", "work_of_separation_J_per_m2": "The energy to part the interface into two relaxed slabs, with the film still strained.", "shortest_distance_across_A": "The shortest distance between an atom of the substrate and one of the film.", "interface_dipole_eV": "How far joining raises the film's levels against the substrate's, from where a common vacuum level puts them."}, "search": ["the learned potential PET-MAD, with D3's dispersion, relaxed 32 placings of 2 pairs of endings, and has a work of separation of 0.57 J/m² for this one", "HgCdTe₂ ends, before relaxing and in one cell of its face, in CdTe, HgTe at 2.3 Å", "Ca₂AsI ends, before relaxing and in one cell of its face, in CaAsI, Ca at 0.5 Å", "HgCdTe₂'s indices are on its ordered cell's axes, and its (100) is the (110) face of its parent zincblende"], "other_endings": ["in the same DFT with HgCdTe₂ ending in HgTe, CdTe at 2.3 Å, which ranks 0.02 J/m² behind: valence offset −0.11 eV, conduction offset +1.56 eV, dipole −1.01 eV and work of separation 0.52 J/m², with a bare ionisation energy of 5.22 eV for HgCdTe₂ and As–Hg nearest across (its joined cell's furthest atom, of Hg, moved 0.93 Å)"], "bonding": "shortest distance across 2.66 Å (As–Cd, the film's atom first); contacts within 1.17 times their covalent radii and 0.7 Å of both atoms' shortest: As–Cd 1.7 per nm² at 2.66–2.67 Å, Ca–Te 3.3 per nm² at 3.09–3.22 Å", "structure": {"cell_A": [[9.218, 0.0, 0.0], [0.0, 13.11, 0.0], [0.0, 0.0, 53.76]], "symbols": "Hg Te Cd Te Hg Te Cd Te Hg Te Cd Te Hg Te Cd Te Hg Te Cd Te Hg Te Cd Te Hg Te Cd Te Hg Te Cd Te Hg Te Cd Te Hg Te Cd Te Hg Te Cd Te Hg Te Cd Te Hg Te Cd Te Hg Te Cd Te Hg Te Cd Te Hg Te Cd Te Hg Te Cd Te Hg Te Cd Te Hg Te Cd Te Hg Te Cd Te Ca As I Ca Ca As I Ca Ca As I Ca Ca As I Ca Ca As I Ca Ca As I Ca Ca As I Ca Ca As I Ca Ca As I Ca Ca As I Ca Ca As I Ca Ca As I Ca Ca As I Ca Ca As I Ca Ca As I Ca Ca As I Ca Ca As I Ca Ca As I Ca", "substrate_atoms": 80, "positions_from_the_learned_potential_A": [[9.22, 12.66, 7.93], [2.3, 4.78, 7.13], [2.31, 3.36, 9.57], [0.0, 1.7, 9.68], [0.0, 0.0, 11.96], [2.3, 4.91, 11.96], [2.3, 3.28, 14.26], [0.0, 1.65, 14.26], [0.0, 0.0, 16.56], [2.3, 4.91, 16.56], [2.3, 3.28, 18.87], [0.0, 1.65, 18.87], [0.0, 0.0, 21.17], [2.3, 4.91, 21.17], [2.3, 3.28, 23.48], [0.0, 1.65, 23.48], [9.05, 13.06, 25.75], [2.31, 5.0, 25.67], [2.29, 2.93, 27.48], [9.11, 1.72, 28.04], [9.22, 6.11, 7.93], [2.3, 11.33, 7.13], [2.31, 9.91, 9.57], [0.0, 8.26, 9.68], [0.0, 6.56, 11.96], [2.3, 11.46, 11.96], [2.3, 9.83, 14.26], [0.0, 8.2, 14.26], [0.0, 6.56, 16.56], [2.3, 11.46, 16.56], [2.3, 9.83, 18.87], [0.0, 8.2, 18.87], [0.0, 6.56, 21.17], [2.3, 11.46, 21.17], [2.3, 9.83, 23.48], [0.0, 8.2, 23.48], [9.09, 6.41, 25.61], [2.33, 11.61, 25.73], [2.32, 9.4, 27.35], [0.02, 8.0, 27.94], [4.61, 12.66, 7.93], [6.91, 4.78, 7.13], [6.92, 3.36, 9.57], [4.61, 1.7, 9.68], [4.61, 0.0, 11.96], [6.91, 4.91, 11.96], [6.91, 3.28, 14.26], [4.61, 1.65, 14.26], [4.61, 0.0, 16.56], [6.91, 4.91, 16.56], [6.91, 3.28, 18.87], [4.61, 1.65, 18.87], [4.61, 0.0, 21.17], [6.91, 4.91, 21.17], [6.91, 3.28, 23.48], [4.61, 1.65, 23.48], [4.8, 0.05, 25.82], [6.89, 4.77, 25.85], [6.86, 3.56, 28.42], [4.65, 1.7, 28.16], [4.61, 6.11, 7.93], [6.91, 11.33, 7.13], [6.92, 9.91, 9.57], [4.61, 8.26, 9.68], [4.61, 6.56, 11.96], [6.91, 11.46, 11.96], [6.91, 9.83, 14.26], [4.61, 8.2, 14.26], [4.61, 6.56, 16.56], [6.91, 11.46, 16.56], [6.91, 9.83, 18.87], [4.61, 8.2, 18.87], [4.61, 6.56, 21.17], [6.91, 11.46, 21.17], [6.91, 9.83, 23.48], [4.61, 8.2, 23.48], [4.73, 6.5, 25.68], [6.88, 11.29, 26.01], [6.86, 9.49, 28.34], [4.53, 7.92, 28.09], [3.34, 0.38, 46.59], [5.17, 2.56, 46.57], [0.65, 2.56, 46.63], [7.09, 4.74, 46.34], [5.44, 2.56, 43.66], [7.38, 4.74, 43.46], [2.77, 4.75, 43.42], [0.1, 2.56, 43.28], [7.63, 0.38, 40.58], [0.35, 2.56, 40.37], [4.96, 2.56, 40.37], [2.28, 4.74, 40.15], [0.6, 2.56, 37.47], [2.54, 4.75, 37.25], [7.15, 4.74, 37.25], [4.47, 2.56, 37.03], [2.78, 0.37, 34.36], [4.7, 2.58, 34.15], [0.1, 2.61, 34.22], [6.63, 4.72, 33.83], [4.94, 2.44, 31.21], [6.95, 0.36, 31.25], [2.23, 4.76, 30.99], [8.87, 2.43, 31.0], [3.34, 4.75, 46.59], [5.17, 6.93, 46.57], [0.65, 6.93, 46.63], [7.09, 9.11, 46.34], [5.44, 6.93, 43.66], [7.38, 9.12, 43.46], [2.77, 9.12, 43.42], [0.1, 6.93, 43.28], [7.63, 4.75, 40.58], [0.35, 6.93, 40.37], [4.96, 6.93, 40.37], [2.28, 9.11, 40.15], [0.6, 6.93, 37.47], [2.54, 9.12, 37.25], [7.15, 9.11, 37.25], [4.47, 6.93, 37.03], [2.78, 4.76, 34.3], [4.75, 6.93, 34.08], [0.05, 6.9, 34.12], [6.65, 9.14, 33.93], [4.92, 6.96, 31.09], [6.93, 4.7, 30.86], [2.21, 9.24, 31.22], [8.85, 6.96, 30.8], [3.34, 9.12, 46.59], [5.17, 11.3, 46.57], [0.65, 11.3, 46.63], [7.09, 0.37, 46.34], [5.44, 11.3, 43.66], [7.38, 0.37, 43.46], [2.77, 0.38, 43.42], [0.1, 11.3, 43.28], [7.63, 9.12, 40.58], [0.35, 11.3, 40.37], [4.96, 11.3, 40.37], [2.28, 0.37, 40.15], [0.6, 11.3, 37.47], [2.54, 0.38, 37.25], [7.15, 0.37, 37.25], [4.47, 11.3, 37.03], [2.79, 9.11, 34.34], [4.72, 11.29, 34.19], [0.08, 11.27, 34.26], [6.64, 0.38, 34.05], [4.96, 11.41, 31.3], [6.93, 9.23, 31.05], [2.24, 0.29, 31.22], [8.83, 11.42, 31.01]], "relaxed_positions_A": [[9.22, 12.66, 7.93], [2.3, 4.78, 7.13], [2.31, 3.36, 9.57], [0.0, 1.7, 9.68], [0.0, 0.0, 11.96], [2.3, 4.91, 11.96], [2.3, 3.28, 14.26], [0.0, 1.65, 14.26], [0.0, 0.0, 16.56], [2.3, 4.91, 16.56], [2.3, 3.28, 18.87], [0.0, 1.65, 18.87], [0.0, 0.0, 21.17], [2.3, 4.91, 21.17], [2.3, 3.28, 23.48], [0.0, 1.65, 23.48], [9.03, 13.05, 25.76], [2.33, 4.99, 25.67], [2.3, 2.91, 27.48], [9.1, 1.72, 28.02], [9.22, 6.11, 7.93], [2.3, 11.33, 7.13], [2.31, 9.91, 9.57], [0.0, 8.26, 9.68], [0.0, 6.56, 11.96], [2.3, 11.46, 11.96], [2.3, 9.83, 14.26], [0.0, 8.2, 14.26], [0.0, 6.56, 16.56], [2.3, 11.46, 16.56], [2.3, 9.83, 18.87], [0.0, 8.2, 18.87], [0.0, 6.56, 21.17], [2.3, 11.46, 21.17], [2.3, 9.83, 23.48], [0.0, 8.2, 23.48], [9.1, 6.4, 25.62], [2.33, 11.62, 25.73], [2.33, 9.39, 27.33], [0.03, 8.01, 27.92], [4.61, 12.66, 7.93], [6.91, 4.78, 7.13], [6.92, 3.36, 9.57], [4.61, 1.7, 9.68], [4.61, 0.0, 11.96], [6.91, 4.91, 11.96], [6.91, 3.28, 14.26], [4.61, 1.65, 14.26], [4.61, 0.0, 16.56], [6.91, 4.91, 16.56], [6.91, 3.28, 18.87], [4.61, 1.65, 18.87], [4.61, 0.0, 21.17], [6.91, 4.91, 21.17], [6.91, 3.28, 23.48], [4.61, 1.65, 23.48], [4.84, 0.05, 25.82], [6.89, 4.78, 25.85], [6.87, 3.58, 28.44], [4.67, 1.7, 28.15], [4.61, 6.11, 7.93], [6.91, 11.33, 7.13], [6.92, 9.91, 9.57], [4.61, 8.26, 9.68], [4.61, 6.56, 11.96], [6.91, 11.46, 11.96], [6.91, 9.83, 14.26], [4.61, 8.2, 14.26], [4.61, 6.56, 16.56], [6.91, 11.46, 16.56], [6.91, 9.83, 18.87], [4.61, 8.2, 18.87], [4.61, 6.56, 21.17], [6.91, 11.46, 21.17], [6.91, 9.83, 23.48], [4.61, 8.2, 23.48], [4.74, 6.5, 25.69], [6.89, 11.26, 26.02], [6.87, 9.49, 28.43], [4.54, 7.94, 28.08], [3.32, 0.38, 46.59], [5.15, 2.56, 46.57], [0.63, 2.56, 46.63], [7.08, 4.75, 46.34], [5.43, 2.56, 43.67], [7.37, 4.75, 43.47], [2.75, 4.75, 43.42], [0.08, 2.56, 43.28], [7.61, 0.38, 40.58], [0.33, 2.56, 40.37], [4.94, 2.56, 40.37], [2.26, 4.74, 40.15], [0.59, 2.57, 37.47], [2.52, 4.75, 37.25], [7.13, 4.75, 37.25], [4.46, 2.56, 37.04], [2.79, 0.37, 34.37], [4.7, 2.58, 34.15], [0.09, 2.61, 34.21], [6.62, 4.72, 33.86], [4.96, 2.44, 31.24], [6.96, 0.35, 31.22], [2.24, 4.74, 30.93], [8.87, 2.43, 31.01], [3.32, 4.75, 46.59], [5.15, 6.94, 46.57], [0.63, 6.93, 46.63], [7.08, 9.12, 46.34], [5.43, 6.93, 43.67], [7.37, 9.12, 43.47], [2.75, 9.12, 43.42], [0.08, 6.93, 43.28], [7.61, 4.75, 40.58], [0.33, 6.93, 40.37], [4.94, 6.93, 40.37], [2.26, 9.11, 40.15], [0.59, 6.94, 37.47], [2.52, 9.12, 37.25], [7.13, 9.12, 37.25], [4.46, 6.93, 37.04], [2.78, 4.75, 34.32], [4.74, 6.92, 34.07], [0.05, 6.91, 34.1], [6.63, 9.14, 33.97], [4.92, 6.95, 31.12], [6.93, 4.71, 30.86], [2.22, 9.25, 31.19], [8.86, 6.95, 30.81], [3.32, 9.12, 46.59], [5.15, 11.31, 46.57], [0.63, 11.3, 46.63], [7.08, 0.38, 46.34], [5.43, 11.3, 43.67], [7.37, 0.38, 43.47], [2.75, 0.38, 43.42], [0.08, 11.3, 43.28], [7.61, 9.12, 40.58], [0.33, 11.3, 40.37], [4.94, 11.3, 40.37], [2.26, 0.37, 40.15], [0.59, 11.31, 37.47], [2.52, 0.38, 37.25], [7.13, 0.38, 37.25], [4.46, 11.3, 37.04], [2.79, 9.12, 34.35], [4.72, 11.29, 34.19], [0.07, 11.28, 34.26], [6.64, 0.38, 34.04], [4.97, 11.4, 31.33], [6.95, 9.21, 31.08], [2.24, 0.3, 31.22], [8.84, 11.41, 31.06]], "largest_force_eV_per_A": 0.017}, "run_times": ["structure search with the learned potential PET-MAD and D3 (152 atoms): 186 s on 16 vCPUs (AMD EPYC).", "r²SCAN+rVV10 potentials and edges of a bulk crystal in our DFT code, 2 runs (4 atoms): 4 to 8 s each on 16 vCPUs (AMD EPYC).", "HSE06 band edges of a bulk crystal in our DFT code, 2 runs (4 atoms): 8 to 9 s each on 16 vCPUs (AMD EPYC).", "r²SCAN+rVV10 relaxation of a slab in our DFT code, 5 runs (72 to 152 atoms): 75 to 1,211 s each on 16 vCPUs (AMD EPYC, Intel Xeon).", "r²SCAN+rVV10 single point of a slab in our DFT code, 5 runs (72 to 152 atoms): 24 to 275 s each on 16 vCPUs (AMD EPYC, Intel Xeon)."]}